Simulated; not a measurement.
{"property": "how strain changes a point defect's energies", "host": "diamond", "formula": "C", "defect": "Al on a site of C paired with an interstitial C", "symbol": "Al_C–C_i", "method": "Plane-wave PAW DFT, in a supercell of 256 sites with one k-point away from Γ, Gaussian smearing of 0.01 eV and no symmetry, at 0 K and without vibrations, dispersion or spin–orbit coupling. Each charge starts from its own lowest site, structure and spin, which a search of many sites, rebonded shapes and random moves had found in r²SCAN and HSE06, without strain and with an older build. Other low shapes or spins were tried again here, and any that came lower was taken. HSE06 relaxed the atoms to 0.005 eV/Å without strain, and to 0.01 at each strain of the series. DD-r²SCAN and r²SCAN each moved the atoms again, without strain. Each method has its own lattice and elastic constants, and its cutoff's middle is 390 eV in HSE06, 450 eV in DD-r²SCAN and 450 eV in r²SCAN. DD-r²SCAN is a dielectric-dependent global hybrid on r²SCAN, whose 17.3% of exact exchange is the inverse of r²SCAN's optical permittivity. G₀W₀ gives only the slope of the host's gap, on r²SCAN's orbitals and lattice and among 6×6×6 k-points. Each relaxed cell was searched for lower electronic states, with an open shell's net spin held. A strained one starts from the unstrained structure and magnetic order, so another form may come lower under strain. Dipoles come from the stress less the perfect supercell's, averaged over the defect's own symmetry. Charged formation energies have Kumagai and Oba's correction, with r²SCAN's static permittivity and its slope in the strain. Their dipoles take the band edge's own slope, in place of the program's estimated offset.", "known_error": "Against measurements, and as a share of their mean size, HSE06 missed the volumes of 12 dopants in Si, Ge, GaAs and diamond by 20% on average, the pressure shifts of 16 levels in Si, Ge, GaAs and InP by 19%, and the traceless dipoles of 6 defects in Si and diamond by 26%, with every clear sign right. Most of those levels' shifts are largely the band's own. No other host was checked, and so no oxide or nitride.", "definitions": "Strain and stress are positive in tension. The conventional cell's a lies along x and its b in the plane of x and y, and tensors are listed as xx, yy, zz, yz, xz and xy. The elastic dipole is minus the formation energy's slope in the strain, with the atoms' chemical potentials fixed. The relaxation volume is that energy's slope in the pressure, where 1 Å³ is 6.24 meV/GPa. It's the crystal's change of volume at a fixed number of sites. An atom's listed neighbours are only its nearest, and may leave out bonds that are over about a tenth longer. A charged defect's values depend on where its electrons go, and have the Fermi level tied to the valence band's top unless they name the conduction band. Where a strain splits either edge, dipoles and slopes take its mean, while the series takes the highest valence state and the lowest conduction one. Under biaxial strain the crystal is a film on the named plane with a free face, and under uniaxial stress a bar along the named direction with free sides, both by linear elasticity. Slopes are for the printed orientation under each equivalent plane or direction. The series takes at each sign the one that lowers the energy most, as if the defect could turn. Each charge is oriented and turned by itself, so the difference of two charges' printed slopes needn't be a level's.", "notes": ["At the charge -1: Another spin lay close in the search, so the spin is uncertain.", "By the search it can also take the charge -3, +2 and +3, at which it wasn't strained."], "host_crystal": {"space_group": "Fd-3m", "a_b_c_Å": {"HSE06": [3.545, 3.545, 3.545], "DD-r²SCAN": [3.546, 3.546, 3.546], "r²SCAN": [3.56, 3.56, 3.56]}, "volume_per_atom_Å3": {"HSE06": 5.57, "DD-r²SCAN": 5.57, "r²SCAN": 5.64}, "bulk_modulus_GPa": {"HSE06": 471, "DD-r²SCAN": 471, "r²SCAN": 451}, "elastic_constants_in_HSE06_GPa": {"C11": 1138, "C12": 137, "C44": 609}, "band_gap_eV": {"HSE06": 5.33, "DD-r²SCAN": 5.62, "r²SCAN": 4.36}, "gap_under_pressure_meV_per_GPa": {"HSE06": 5.3, "DD-r²SCAN": 5.4, "r²SCAN": 5.1, "G₀W₀": 6.2}, "dipole_to_add_per_unit_charge_for_the_conduction_band_in_HSE06_eV": [2.5, 2.5, 2.5, 0.0, 0.0, 0.0]}, "states": [{"charge": 0, "net_spin_μB": 1, "structure_in_HSE06": {"point_group_within_0.04_Å": "1", "in_words": "One Al has 4 C at 1.78 to 1.91 Å, and lies on a site of C, which in the perfect crystal has 4 neighbours at a mean 1.53 Å. One C has 3 C at 1.33 to 1.43 Å, and lies 0.58 Å from a site of C, which in the perfect crystal has 4 neighbours at a mean 1.53 Å. One C lies between the sites, with 4 C at 1.33 to 1.48 Å. The host's other largest moves are C by 0.50 Å and C by 0.33 Å. The largest moments, in μB, are 0.48 on C.", "nearest_atoms_Å": ["C 0.86 0.29 1.49", "Al -1.59 -0.60 -1.66", "C 0.73 0.32 0.17", "C 0.00 1.23 2.05", "C 0.05 -0.88 -0.18", "C 1.85 -0.65 1.96", "C -0.49 0.53 -0.59", "C 1.88 1.16 -0.20", "C -0.67 -1.67 -2.76", "C -2.68 -1.64 -0.71", "C -2.67 0.38 -2.71"]}, "Bader_charges_and_volumes_in_HSE06": "Al +2.40 e and 3.2 Å³; C -0.04 e and 5.5 Å³; C -0.06 e and 4.9 Å³", "elastic_dipole_eV": {"HSE06": [32.3, 56.4, 77.3, 3.9, -17.9, -4.1], "DD-r²SCAN": [32.1, 56.9, 78.4, 4.2, -18.3, -4.1], "r²SCAN": [31.1, 55.8, 76.6, 4.1, -17.8, -3.9]}, "relaxation_volume_Å3": {"HSE06": 18.8, "DD-r²SCAN": 19.0, "r²SCAN": 19.4}, "slopes_of_the_formation_energy": {"meV_per_%_of_biaxial_strain": {"(0 0 1)": {"HSE06": -701, "DD-r²SCAN": -716, "r²SCAN": -705}, "(0 1 0)": {"HSE06": -960, "DD-r²SCAN": -979, "r²SCAN": -958}, "(1 0 0)": {"HSE06": -1259, "DD-r²SCAN": -1283, "r²SCAN": -1257}}, "meV_per_%_of_strain_under_uniaxial_stress": {"[1 1 0]": {"HSE06": -305, "DD-r²SCAN": -313, "r²SCAN": -308}, "[1 -1 0]": {"HSE06": -389, "DD-r²SCAN": -396, "r²SCAN": -388}, "[1 0 -1]": {"HSE06": -656, "DD-r²SCAN": -669, "r²SCAN": -653}, "[0 1 1]": {"HSE06": -663, "DD-r²SCAN": -677, "r²SCAN": -662}, "[1 0 1]": {"HSE06": -294, "DD-r²SCAN": -300, "r²SCAN": -292}, "[0 1 -1]": {"HSE06": -583, "DD-r²SCAN": -593, "r²SCAN": -579}}}}, {"charge": -1, "net_spin_μB": 0, "structure_in_HSE06": {"point_group_within_0.04_Å": "m", "in_words": "One Al has 4 C at 1.78 to 1.82 Å, and lies on a site of C, which in the perfect crystal has 4 neighbours at a mean 1.53 Å. One C has 3 C at 1.31 to 1.43 Å, and lies 0.62 Å from a site of C, which in the perfect crystal has 4 neighbours at a mean 1.53 Å. One C has 3 C at 1.31 to 1.38 Å, and lies 0.69 Å from a site of C, which in the perfect crystal has 4 neighbours at a mean 1.53 Å. The host's other largest moves are C by 0.44 Å. The largest moments, in μB, are -0.42 on C and 0.34 on C.", "nearest_atoms_Å": ["Al -1.10 -0.03 -1.10", "C 0.44 -0.62 0.44", "C 0.66 0.65 0.66", "C 1.57 1.09 1.57", "C -0.21 1.27 -0.21", "C -0.39 -1.13 1.48", "C 1.48 -1.13 -0.39", "C -0.17 -1.07 -2.21", "C -2.21 -1.07 -0.17", "C -2.17 0.98 -2.17"]}, "Bader_charges_and_volumes_in_HSE06": "Al +2.39 e and 3.1 Å³; C -0.21 e and 5.8 Å³; C -0.07 e and 5.3 Å³", "elastic_dipole_eV": {"HSE06": [44.4, 90.9, 44.4, 7.0, -2.2, 7.0], "DD-r²SCAN": [44.5, 92.8, 44.5, 6.5, -2.1, 6.5], "r²SCAN": [43.2, 90.6, 43.2, 6.6, -2.3, 6.6]}, "relaxation_volume_Å3": {"HSE06": 20.4, "DD-r²SCAN": 20.6, "r²SCAN": 20.9}, "relaxation_volume_with_the_Fermi_level_at_the_conduction_band_Å3": {"HSE06": 19.5, "DD-r²SCAN": 19.7, "r²SCAN": 20.1}, "slopes_of_the_formation_energy": {"meV_per_%_of_biaxial_strain": {"(0 0 1), (1 0 0)": {"HSE06": -1246, "DD-r²SCAN": -1274, "r²SCAN": -1244}, "(0 1 0)": {"HSE06": -669, "DD-r²SCAN": -685, "r²SCAN": -668}}, "meV_per_%_of_strain_under_uniaxial_stress": {"[1 1 0], [0 1 1]": {"HSE06": -687, "DD-r²SCAN": -697, "r²SCAN": -681}, "[1 -1 0], [0 1 -1]": {"HSE06": -547, "DD-r²SCAN": -564, "r²SCAN": -547}, "[1 0 -1]": {"HSE06": -353, "DD-r²SCAN": -360, "r²SCAN": -353}, "[1 0 1]": {"HSE06": -309, "DD-r²SCAN": -318, "r²SCAN": -307}}}}, {"charge": -2, "net_spin_μB": 1, "structure_in_HSE06": {"point_group_within_0.04_Å": "m", "in_words": "One Al has 5 C at 1.79 to 2.02 Å, and lies 0.29 Å from a site of C, which in the perfect crystal has 4 neighbours at a mean 1.53 Å. One C has 3 C at 1.32 to 1.43 Å, and lies 0.66 Å from a site of C, which in the perfect crystal has 4 neighbours at a mean 1.53 Å. One C has 3 C at 1.32 to 1.39 Å, and lies 0.68 Å from a site of C, which in the perfect crystal has 4 neighbours at a mean 1.53 Å. The host's other largest moves are C by 0.53 Å. The largest moments, in μB, are 0.46 on C.", "nearest_atoms_Å": ["Al -0.99 -0.04 -0.99", "C 0.38 -0.62 0.38", "C 0.62 0.66 0.62", "C 1.55 1.09 1.55", "C -0.22 1.38 -0.22", "C -0.37 -1.12 1.49", "C 1.49 -1.12 -0.37", "C -0.17 -1.07 -2.21", "C -2.21 -1.07 -0.17", "C -2.14 0.95 -2.14"]}, "Bader_charges_and_volumes_in_HSE06": "Al +2.41 e and 3.0 Å³; C -0.34 e and 5.9 Å³; C -0.12 e and 5.4 Å³", "elastic_dipole_eV": {"HSE06": [42.1, 96.0, 42.1, 7.3, -5.2, 7.3], "DD-r²SCAN": [41.9, 97.9, 41.9, 7.4, -5.4, 7.4], "r²SCAN": [40.7, 95.6, 40.7, 7.2, -5.3, 7.2]}, "relaxation_volume_Å3": {"HSE06": 20.4, "DD-r²SCAN": 20.6, "r²SCAN": 21.0}, "relaxation_volume_with_the_Fermi_level_at_the_conduction_band_Å3": {"HSE06": 18.7, "DD-r²SCAN": 18.9, "r²SCAN": 19.3}, "slopes_of_the_formation_energy": {"meV_per_%_of_biaxial_strain": {"(0 0 1), (1 0 0)": {"HSE06": -1279, "DD-r²SCAN": -1305, "r²SCAN": -1276}, "(0 1 0)": {"HSE06": -610, "DD-r²SCAN": -622, "r²SCAN": -609}}, "meV_per_%_of_strain_under_uniaxial_stress": {"[1 1 0], [0 1 1]": {"HSE06": -707, "DD-r²SCAN": -721, "r²SCAN": -703}, "[1 -1 0], [0 1 -1]": {"HSE06": -560, "DD-r²SCAN": -571, "r²SCAN": -556}, "[1 0 -1]": {"HSE06": -354, "DD-r²SCAN": -362, "r²SCAN": -355}, "[1 0 1]": {"HSE06": -250, "DD-r²SCAN": -253, "r²SCAN": -247}}}}], "levels": [{"transition": "(0/-1)", "above_the_valence_band_eV": {"HSE06": 2.53, "DD-r²SCAN": 2.48, "r²SCAN": 1.83}, "growth_of_its_distance_from_the_valence_band_meV_per_GPa": {"HSE06": 10, "DD-r²SCAN": 10, "r²SCAN": 10}, "growth_of_its_distance_from_the_conduction_band_meV_per_GPa": {"HSE06": -4, "DD-r²SCAN": -5, "r²SCAN": -5}}, {"transition": "(-1/-2)", "above_the_valence_band_eV": {"HSE06": 3.98, "DD-r²SCAN": 4.17, "r²SCAN": 3.48}, "growth_of_its_distance_from_the_valence_band_meV_per_GPa": {"HSE06": 0, "DD-r²SCAN": 0, "r²SCAN": 0}, "growth_of_its_distance_from_the_conduction_band_meV_per_GPa": {"HSE06": 5, "DD-r²SCAN": 5, "r²SCAN": 5}}], "agreement_of_the_methods": "Each of the defect's volumes and slopes has 3 methods. Of the 29 that aren't close to zero, they agree on every sign, and their range is a median 2% of the largest size. They agree on the order of the charges' volumes.", "series_in_HSE06": {"hydrostatic_pressure": {"volume_change_%": [-1.5, 0.0, 1.5], "pressure_GPa": [7.27, 0.0, -6.85], "band_gap_eV": [5.365, 5.327, 5.29], "charge_0": {"change_in_formation_energy_meV": [839, 0, -820], "mean_distance_from_Al_to_its_4_nearest_C_Å": [1.808, 1.817, 1.826], "mean_distance_from_C_to_its_3_nearest_C_Å": [1.381, 1.386, 1.391], "mean_distance_from_C_to_its_4_nearest_C_Å": [1.412, 1.418, 1.423]}, "charge_-1": {"change_in_formation_energy_meV": [909, 0, -890], "mean_distance_from_Al_to_its_4_nearest_C_Å": [1.792, 1.8, 1.808], "mean_distance_from_C_to_its_3_nearest_C_Å": [1.364, 1.369, 1.373]}, "charge_-2": {"change_in_formation_energy_meV": [912, 0, -893], "mean_distance_from_Al_to_its_4_nearest_C_Å": [1.813, 1.821, 1.83], "mean_distance_from_C_to_its_3_nearest_C_Å": [1.374, 1.379, 1.385]}, "(0/-1)_above_the_valence_band_eV": [2.6, 2.53, 2.461], "(-1/-2)_above_the_valence_band_eV": [3.981, 3.978, 3.975]}, "biaxial_strain_on_(0 0 1)_unless_another_is_named": {"strain_%": [-2.0, -1.0, 0.0, 1.0, 2.0], "stress_GPa": [-26.75, -12.89, 0.0, 11.97, 23.08], "volume_change_per_unit_strain": 1.76, "band_gap_eV": [5.068, 5.2, 5.327, 4.951, 4.59], "rise_of_the_valence_top_beyond_its_mean_slope_meV": [146, 69, 0, 130, 254], "what_spin–orbit_coupling_would_add_to_that_rise_meV": [0, 0, 0, -5, -5], "charge_0": {"plane": ["(0 0 1)", "(0 0 1)", null, "(1 0 0)", "(1 0 0)"], "change_in_formation_energy_meV": [1413, 704, 0, -1250, -2482], "mean_distance_from_Al_to_its_4_nearest_C_Å": [1.796, 1.806, 1.817, 1.827, 1.837], "mean_distance_from_C_to_its_3_nearest_C_Å": [1.373, 1.379, 1.386, 1.392, 1.398], "mean_distance_from_C_to_its_4_nearest_C_Å": [1.404, 1.411, 1.418, 1.423, 1.429]}, "charge_-1": {"plane": ["(0 1 0)", "(0 1 0)", null, "(0 0 1)", "(0 0 1)"], "change_in_formation_energy_meV": [1209, 604, 0, -1377, -2746], "mean_distance_from_Al_to_its_4_nearest_C_Å": [1.782, 1.791, 1.8, 1.809, 1.818], "mean_distance_from_C_to_its_3_nearest_C_Å": [1.357, 1.363, 1.369, 1.374, 1.379]}, "charge_-2": {"plane": ["(0 1 0)", "(0 1 0)", null, "(0 0 1)", "(0 0 1)"], "change_in_formation_energy_meV": [947, 477, 0, -1531, -3031], "mean_distance_from_Al_to_its_4_nearest_C_Å": [1.801, 1.811, 1.821, 1.831, 1.842], "mean_distance_from_C_to_its_3_nearest_C_Å": [1.367, 1.373, 1.379, 1.385, 1.39]}, "(0/-1)_above_the_valence_band_eV": [2.326, 2.43, 2.53, 2.403, 2.265], "(-1/-2)_above_the_valence_band_eV": [3.717, 3.851, 3.978, 3.825, 3.694]}, "uniaxial_stress_along_[1 1 0]_unless_another_is_named": {"strain_%": [-1.0, 0.0, 1.0], "stress_GPa": [-12.67, 0.0, 11.93], "volume_change_per_unit_strain": 0.87, "band_gap_eV": [5.246, 5.327, 5.129], "rise_of_the_valence_top_beyond_its_mean_slope_meV": [52, 0, 63], "what_spin–orbit_coupling_would_add_to_that_rise_meV": [-4, 0, -4], "charge_0": {"direction": ["[1 0 1]", null, "[0 1 1]"], "change_in_formation_energy_meV": [291, 0, -662], "mean_distance_from_Al_to_its_4_nearest_C_Å": [1.812, 1.817, 1.822], "mean_distance_from_C_to_its_3_nearest_C_Å": [1.383, 1.386, 1.389], "mean_distance_from_C_to_its_4_nearest_C_Å": [1.414, 1.418, 1.42]}, "charge_-1": {"direction": ["[1 0 1]", null, "[1 1 0]"], "change_in_formation_energy_meV": [257, 0, -751], "mean_distance_from_Al_to_its_4_nearest_C_Å": [1.796, 1.8, 1.807], "mean_distance_from_C_to_its_3_nearest_C_Å": [1.366, 1.369, 1.372]}, "charge_-2": {"direction": ["[1 0 1]", null, "[1 1 0]"], "change_in_formation_energy_meV": [146, 0, -836], "mean_distance_from_Al_to_its_4_nearest_C_Å": [1.816, 1.821, 1.827], "mean_distance_from_C_to_its_3_nearest_C_Å": [1.377, 1.379, 1.382]}, "(0/-1)_above_the_valence_band_eV": [2.496, 2.53, 2.441], "(-1/-2)_above_the_valence_band_eV": [3.868, 3.978, 3.893]}}, "run_times": ["HSE06 relaxation and search for lower states of the perfect supercell, in the DFT code (256 atoms): 571 s on 8 vCPUs (AMD EPYC).", "HSE06 relaxation and search for lower states, in the DFT code, 3 runs (257 atoms): 22 to 31 s each on one H100.", "HSE06 relaxations and searches for lower states under strain of the perfect supercell, in the DFT code, 4 runs (256 atoms): 40 to 60 s each on one H200.", "HSE06 relaxations and searches for lower states under strain of the perfect supercell, in the DFT code, 3 runs (256 atoms): 36 to 60 s each on one H100.", "HSE06 relaxations and searches for lower states under strain, in the DFT code, 3 runs (257 atoms): 115 to 151 s each on one H100.", "r²SCAN relaxation and search for lower states of the perfect supercell, in the DFT code (256 atoms): 114 s on 8 vCPUs (AMD EPYC).", "r²SCAN relaxation, in the DFT code, 4 runs (257 atoms): 75 to 126 s each on 8 vCPUs (AMD EPYC 9755).", "HSE06 relaxation, in the DFT code, 2 runs (257 atoms): 12 to 13 s each on one H100.", "DD-r²SCAN relaxation and search for lower states of the perfect supercell, in the DFT code (256 atoms): 37 s on one H200.", "DD-r²SCAN relaxation and search for lower states, in the DFT code, 3 runs (257 atoms): 30 to 33 s each on one H100.", "r²SCAN relaxation and search for lower states, in the DFT code, 3 runs (257 atoms): 181 to 314 s each on 8 vCPUs (AMD EPYC 9755)."]}